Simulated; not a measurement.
{"what": "One Ar atom of 50 eV hits bare Ge(100), with buckled dimers (p(2×2)), along the normal, as an ion from a plasma would", "aimed_at": "a point 0.1 Å from the highest Ge atom", "series": "Other records change one of the energy, the projectile, the angle, the aim and the surface.", "method": "Born–Oppenheimer dynamics on r²SCAN forces from plane-wave PAW DFT in VASP, at a cutoff of 400 eV, with the PAW files Ge_d, H_GW and Ar_GW, the Γ point, Gaussian smearing of 0.08 eV and no dipole correction. Our script moved the atoms by velocity Verlet, with a varying time step. The slab was relaxed in r²SCAN, to forces of 0.02 eV/Å, and starts at rest, with no thermal or zero-point motion. The Ar arrives as a neutral atom with 50 eV far from the surface, and stands for an ion that has been neutralised on its way in. The atoms at the slab's back are on weak springs, with friction and a mass of at least 16 daltons, so that they take up the shock as a deep solid would. Atoms over 6.4 Å to the side of the first contact have a weaker friction, which takes up what would have spread sideways, unless the projectile has touched them or they're off their sites. Spin-polarised states are tried as atoms come loose. They're also tried every 70 steps while a bond is broken. From 374 fs on, up to 32 more trials come every four steps while a recoil of B, C, N, O, S, Se, Mo or W that has been torn from its bonds has no moment, or has come back with a high spin (when a lower one is tried), and up to 20 of them every ten steps while a bond is broken and there's no spin. A torn recoil counts as loose. If a trial's state is lower, and the atom or group that gains the moment is loose, that gets the difference back as motion, having been pulled back by too high a state. Otherwise the difference is lost. Whatever comes clear of the slab is taken out of the cell, and its energy is corrected for the rest of its way by calculating it and the slab apart. The run ends 60 fs after the last atom had 1 eV or was on its way out, or at a limit of time or steps. It goes on for up to 510 fs after the hardest collision while a halogen, or a projectile heavier than He, is driven in and most of the energy is potential, since it may then rebound. If a bond has changed, an atom other than H is over 2 Å from its place, or the slab has gained or lost an atom, it's then relaxed with its back held, which is a sudden quench.", "surface": "The slab was cut from the bulk crystal, with 7 atomic layers and an H-capped back. The lowest 2 layers and their H are held. The p(2×2) buckling stands in for the real face's closely related c(4×2). For this impact it was repeated sideways, to 2 times the area. The cell is Ge₁₁₂H₃₂, over 256 Å², and 9.7 Å thick. Here only 64 atoms count as its back, and the rest are free.", "known_errors": "This is one trajectory, and no yield or mean. The first collision changes smoothly with the aim and the energy, but what leaves and what damage stays can change wholly with a shift of a few tenths of an Å, as a real surface's vibrations would bring. The surface is undamaged, where one under a plasma is soon disordered. The electrons stay in their ground state, so an ion's neutralisation energy and any heating of the electrons are left out. The usual cells' sizes and frictions were tested with the learned potential NEP89 and a ZBL repulsion, on 780 impacts of Ar at 25 to 75 eV on 13 surfaces, against cells of about 800 to 1,500 atoms, which for the amorphous ones were wider but no deeper. The projectile's fate was the same in 97%, and the energy that it kept differed by a mean 0.4% of the impact's. Where either cell lost an atom off its top, both lost as many in about 70%. The counts of broken bonds differed by 28% of their mean. This sort of impact hasn't been checked against measurements.", "depths": "Depths count down from the host's top, which is the highest atom of its own elements in the slab at rest, outside any loose molecule, and are negative above that. Bonds are judged by distance.", "first_atoms_near_the_line_of_flight_in_r²SCAN": [{"atom": "Ge", "depth_Å": 0.0, "off_the_line_by_Å": 0.1, "bonded_to": "3 Ge", "its_shortest_bond_Å": 2.53}, {"atom": "Ge", "depth_Å": 1.61, "off_the_line_by_Å": 1.87, "bonded_to": "4 Ge", "its_shortest_bond_Å": 2.44}, {"atom": "Ge", "depth_Å": 4.6, "off_the_line_by_Å": 1.3, "bonded_to": "4 Ge", "its_shortest_bond_Å": 2.42}, {"atom": "Ge", "depth_Å": 5.92, "off_the_line_by_Å": 0.73, "bonded_to": "4 Ge", "its_shortest_bond_Å": 2.42}], "outcome_in_r²SCAN": "The Ar is reflected, and keeps 4.33 eV (8.7% of its energy). Knocked out through the back: Ge and Ge. The impact reaches the slab's back, so the slab wasn't relaxed.", "the_trajectory_in_r²SCAN": {"fs": 440, "steps": 197, "the_projectile's_greatest_depth_Å": -1.11, "its_closest_approaches_Å": {"Ge": 1.31}, "falls_to_a_lower_electronic_state": ["0.05 eV at 93 fs", "0.13 eV at 192 fs, of which 0.12 went back into motion"], "what_came_clear": [{"what": "Ar", "through": "the top", "clear_after_fs": 62, "kinetic_energy_far_away_eV": 4.33, "degrees_from_the_normal": 21, "turned_by_degrees": 159, "cost_of_the_rest_of_its_way_when_taken_out_eV": 0.02}, {"what": "Ge", "through": "the back", "clear_after_fs": 209, "from_depths_Å": [5.9], "kinetic_energy_far_away_eV": 6.99, "degrees_from_the_normal": 17, "cost_of_the_rest_of_its_way_when_taken_out_eV": 0.12}, {"what": "Ge", "through": "the back", "clear_after_fs": 380, "from_depths_Å": [5.9], "kinetic_energy_far_away_eV": 1.61, "degrees_from_the_normal": 67, "cost_of_the_rest_of_its_way_when_taken_out_eV": 0.1}], "greatest_kinetic_energy_of_one_of_the_slab's_atoms_eV": {"Ge": {"in_the_trajectory": 42.53, "from_a_head-on_collision_of_two_free_atoms": 45.79}}, "where_the_energy_is_at_the_end_eV": {"the_motion_of_all_that_left": 12.94, "the_motion_of_all_that_stayed": 3.9, "potential_energy": 13.16, "taken_up_by_friction": 20.19, "lost_in_changes_of_electronic_state": 0.05, "lost_by_the_total's_error": -0.24}, "some_steps": {"columns": ["fs", "the projectile's depth, Å", "its kinetic energy, eV", "its nearest atom, Å", "the slab's kinetic energy, eV", "the potential energy, eV"], "rows": [[0.8, -3.87, 50.0, "Ge 3.87", 0.0, 0.01], [5.0, -3.22, 49.87, "Ge 3.22", 0.0, 0.13], [9.2, -2.57, 49.06, "Ge 2.58", 0.0, 0.94], [13.5, -1.92, 45.42, "Ge 1.94", 0.06, 4.52], [18.2, -1.29, 21.44, "Ge 1.36", 3.49, 25.12], [20.3, -1.13, 3.73, "Ge 1.31", 15.37, 31.29], [33.7, -1.51, 4.19, "Ge 3.05", 42.28, 3.79], [47.5, -2.09, 4.34, "Ge 3.77", 40.98, 4.9], [62.0, -2.71, 4.35, "Ge 4.30", 32.21, 13.57], [102.4, null, null, null, 31.5, 13.84], [434.3, null, null, null, 3.86, 13.31]]}}, "the_hardest_collision": {"about": "The step with the greatest force on the projectile, before anything had left. Its potential energy counts from the slab at rest and the projectile far away, and is a single point in each method on r²SCAN's structures. ", "fs": 20.3, "depth_Å": -1.13, "nearest_atom": "Ge", "distance_Å": 1.31, "r²SCAN_force_eV_per_Å": 124.9, "the_projectile's_kinetic_energy_eV": 3.73, "potential_energy_eV": {"r²SCAN": 31.29, "r²SCAN+rVV10": 31.13, "PBEsol": 30.34, "RPBE": 31.76}, "the_methods'_spread": "1.42 eV, which is 3% of the impact's energy"}, "starting_structure": {"about": "36 atoms at and beneath the first contact, relaxed in r²SCAN. All places are in Cartesian Å, with x and y from the aim, and z from the host's top. The line of flight crosses x = y = 0 at z = 0.00.", "cell": [[11.313, 11.313, 0.0], [-11.313, 11.313, 0.0], [0.0, 0.0, 23.7]], "r²SCAN_gap_on_these_k-points_eV": 0.29, "atoms": ["Ge -0.09 -0.03 0.00", "Ge 4.69 0.86 0.00", "Ge -0.97 -4.80 -0.01", "Ge -0.97 6.51 -0.01", "Ge -6.62 0.86 0.00", "Ge 2.99 2.54 -0.83", "Ge -4.05 3.94 -0.83", "Ge 1.61 -1.72 -0.83", "Ge -2.67 -3.12 -0.84", "Ge 0.85 1.67 -1.61", "Ge -1.91 4.81 -1.61", "Ge -1.91 -6.51 -1.61", "Ge -1.80 -0.98 -1.61", "Ge 3.74 -0.85 -1.61", "Ge 0.74 -3.85 -1.62", "Ge -4.92 1.81 -1.62", "Ge 3.86 4.68 -1.61", "Ge -4.81 -3.99 -1.61", "Ge 6.39 1.81 -1.62", "Ge -0.53 3.24 -2.95", "Ge -3.36 0.41 -2.95", "Ge 5.12 -2.42 -2.95", "Ge 2.30 -5.25 -2.95", "Ge 2.29 0.41 -3.21", "Ge -3.37 -5.26 -3.21", "Ge -0.54 -2.42 -3.21", "Ge 5.12 3.23 -3.21", "Ge -1.97 1.85 -4.41", "Ge 0.91 4.63 -4.41", "Ge -4.75 -1.03 -4.41", "Ge 3.68 -3.81 -4.41", "Ge 0.85 -0.98 -4.60", "Ge 3.73 1.80 -4.59", "Ge -1.93 -3.86 -4.59", "Ge -0.58 0.45 -5.92", "Ge 2.30 -2.43 -5.92"]}, "run_times": ["r²SCAN relaxation in VASP (144 atoms): 1,905 s on 32 vCPUs (AMD EPYC).", "single points of a free atom or molecule in VASP, in several spin states (r²SCAN), 2 runs (1 atoms): 32 to 35 s each on 16 vCPUs (AMD EPYC).", "a leg of a r²SCAN trajectory in VASP, 10 runs (145 atoms): 5,714 to 18,134 s each on 32 vCPUs (AMD EPYC).", "single points in VASP (r²SCAN, r²SCAN+rVV10, PBEsol, RPBE), 2 runs (144 to 145 atoms): 796 to 1,838 s each on 32 vCPUs (AMD EPYC, Intel Xeon).", "single points of a free atom or molecule in VASP, in several spin states (r²SCAN, r²SCAN+rVV10, PBEsol, RPBE) (1 atoms): 54 s on 16 vCPUs (AMD EPYC).", "r²SCAN single point in VASP, with Bader's charges by critic2 (144 atoms): 374 s on 32 vCPUs (Intel Xeon)."]}